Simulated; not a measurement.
{"formula": "Ti6Mn5Au", "space_group": "Immm", "property": "orbital make-up of the electronic states", "method": {"name": "r²SCAN, with Löwdin's projections of the states", "program": "our DFT code", "known_error": "In our tests on 61 crystals, our DFT code and VASP agreed within 0.05 eV on a centre and 1 point on a share nine times in ten, but another choice of orbitals often changes a share by 10 to 60% of itself, and typically moves a centre by 0.1 eV, or by 0.3 for an early metal's d and 0.7 for a metal's p."}, "notes": ["Our DFT code projects the states on free atoms' orbitals, made orthogonal by Löwdin's method, and our own script averages over energy, so counts and shares are approximate.", "A shell's centre is the mean energy of the middle 80% of its filled states, over all its element's atoms, and its marks are the means around their 10% and 90% points. Its count includes its share of the bonds, so a formally empty shell has one too.", "Energies are from the Fermi level, and states are counted down to −12 eV, or −17 for Ti 3d. A shell may have gaps between its marks, so its centre is a mean and needn't be a level. Weight in a distant band can pull a mark far out, and the centre too.", "Densities of states are of both spins, and are converged to about 5%, except beside narrow peaks and in dips. Those at the Fermi level are averaged over about 0.1 eV, so beside a steep edge they take in its tail.", "The rest of the states lies in shells that aren't named, such as most elements' outer s, or in no orbital, as between the atoms. Most metals' empty p shells aren't projected on, so their neighbours' counts and shares take in part of that weight.", "These states are calculated without spin–orbit coupling, which would split Au 5d.", "The remaining notes are on the crystal's structure and ground state.", "r²SCAN can give a metal moments that are too large, or that the real one lacks, and can choose the wrong order.", "r²SCAN's large moments on Mn made several metals' volumes over 5% too large in our tests."], "values": {"filled_shells": {"Ti 3d": {"electrons_per_atom": 2.9, "centre_eV": -1.72, "lower_mark_eV": -3.8, "upper_mark_eV": -0.4}, "Mn 3d": {"electrons_per_atom": 5.8, "centre_eV": -2.19, "lower_mark_eV": -3.3, "upper_mark_eV": -0.6}, "Au 5d": {"electrons_per_atom": 9.5, "centre_eV": -5.82, "lower_mark_eV": -6.0, "upper_mark_eV": -4.6}}, "states_at_the_fermi_level_per_eV_per_atom": 0.9, "mean_states_per_eV_per_atom_in_ranges_from_the_fermi_level": {"−1.5 to 0 eV": 0.99, "−0.3 to 0 eV": 0.92, "0 to 0.3 eV": 0.89, "0 to 1.5 eV": 0.95}, "shares_at_the_fermi_level_percent": {"Ti 3d": 45, "Mn 3d": 37, "Au 5d": 1, "the rest": 17}, "states_at_the_fermi_level_per_eV_per_atom_of_its_element": {"Ti 3d": 0.8, "Mn 3d": 0.8, "Au 5d": 0.12}}, "structure": {"cell": {"a": 4.363, "b": 6.29, "c": 13.145}, "sites": [["Ti", "4g", 0, 0.23, 0], ["Ti", "8l", 0, 0.2577, 0.33], ["Mn", "2b", 0, 0.5, 0.5], ["Mn", "4i", 0, 0, 0.1684], ["Mn", "4j", 0.5, 0, 0.3303], ["Au", "2c", 0.5, 0.5, 0]], "relaxed_in": "r²SCAN", "starting_structure": "a guess, made by putting other elements into another crystal's structure, and relaxing or resizing it with learned potentials"}, "ground_state": {"method": "r²SCAN", "program": "our DFT code", "energy_above_hull_meV_per_atom": 37, "magnetic_order": "ferrimagnetic"}, "notes_on_the_results": {"notes": ["Within 1.5 eV of the Fermi level the density of states, per eV and atom and averaged over about 0.1 eV, is highest (1.34) at −0.50 eV. Within 1.5 eV of the Fermi level it is lowest (0.69) at −1.40 eV."]}, "run_times": {"this_property": ["Our DFT code, r²SCAN single point with density of states (12 atoms, 9×9×9 k-mesh, 16×16×16 k-mesh for the density of states, spin-polarised): 2.7 min on 16 vCPUs (AMD EPYC)."]}}